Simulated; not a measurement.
{"formula": "Cm2MoN4", "space_group": "Fddd", "property": "magnetic ordering temperature, exchange couplings and magnons", "method": {"name": "r²SCAN fit to collinear orders' energies, with a classical Monte Carlo", "program": "The DFT code and UppASD 6.0.2", "known_error": "Our tests had too few crystals with such spins to give its error."}, "notes": ["The couplings are from the energies of collinear orders, with the relaxed crystal held. 22 runs were made, in cells of up to 28 atoms. The k-meshes have 24 to 45 points.", "The Curie–Weiss temperature is much rougher than an ordering temperature, and can have the wrong sign where couplings compete.", "With the same couplings, quantum spins S would have mean-field and Curie–Weiss temperatures (S + 1)/S times as large as these classical ones.", "The remaining notes are on the crystal's structure and ground state.", "Nearly all the compounds of Cm from which the hull is built are copies of like elements' compounds, so a missing competing phase is likelier than usual.", "The gap in r²SCAN is typically 20 to 30% too narrow, by our tests.", "With spin–orbit coupling a gap in r²SCAN is usually too narrow, so it needn't be nearer the real one than the gap without.", "r²SCAN can choose the wrong magnetic order, or give one to a crystal that really has none."], "values": {"neel_temperature_K": null}, "structure": {"origin_choice": 2, "cell": {"a": 6.59, "b": 10.435, "c": 12.7}, "sites": [["Cm", "16f", 0.125, 0.4345, 0.125], ["Mo", "8a", 0.125, 0.125, 0.125], ["N", "32h", 0.0355, 0.2592, 0.4487]], "relaxed_in": "r²SCAN", "starting_structure": "a guess, made by putting other elements into another crystal's structure, with its cell estimated from like compounds, by learned potentials and a fit to DFT's volumes"}, "ground_state": {"method": "r²SCAN", "program": "dft", "energy_above_hull_meV_per_atom": 0, "magnetic_order": "antiferromagnetic"}, "notes_on_the_results": {"notes": ["Because of the f moments of Cm, none of the figures below is given as a value.", "They are fitted to E = −Σ J e·e over pairs of unit vectors, so a positive J favours parallel spins. There are 14 couplings, out to 7.2 Å, which take in those of longer bonds. Of the couplings, 2 are too small to tell from none, and taken as none. The fit misses the energies by 0.06 meV per spin, where those energies span 21 meV per spin. The spins are Cm 7.0 μB, by the orders' net moments. Spin–orbit coupling is left out, and the functional describes the f moments of Cm badly, so what follows may be far from the truth.", "The chief couplings in meV, each with the first atom's number of such neighbours and how their spins lie: Cm–Cm −4.62 (2 at 3.52 Å, opposed), −3.63 (2 at 3.83 Å, opposed), −0.38 (1 at 3.98 Å, opposed), −1.16 (4 at 4.43 Å, parallel), −0.61 (2 at 5.26 Å, opposed), −0.90 (2 at 6.03 Å, opposed), −0.12 (4 at 6.17 Å, parallel), −0.10 (4 at 6.43 Å, parallel), −0.82 (1 at 6.47 Å, opposed), −0.06 (2 at 6.47 Å, opposed), −0.23 (2 at 6.59 Å, parallel), −0.37 (2 at 7.15 Å, parallel).", "All of one atom's couplings add up to: Cm +14.1 meV. In such a sum each counts as positive where it favours this order. In the model, parallel spins lie 21 meV per spin above this order, with the structure held.", "In the model this order is stable against every small turn, so no spiral, canting or other order lies lower.", "In a classical Monte Carlo (UppASD) it orders at 32 K, against 55 K in mean field. Couplings that oppose this order cancel 32% of those that favour it. The Monte Carlo's figure is sensitive to errors in that share. The Curie–Weiss temperature is −107 K for these classical spins.", "Magnons, by UppASD's linear spin-wave theory without anisotropy: their band is 4.5 meV wide, and long waves travel at 2.1 km/s in the fastest direction and 1.0 in the slowest."]}, "run_times": {"this_property": ["r²SCAN single point, 9 runs (spin-polarised): from 23 s (14 atoms, 45 k-points) to 1.7 min (28 atoms, 24 k-points) on 4 vCPUs (Intel Xeon), summing to 9.7 min.", "r²SCAN single point, 13 runs (28 atoms, 24 k-points, spin-polarised): 12 to 79 s each on 16 vCPUs, summing to 7.0 min.", "UppASD, classical Heisenberg Monte Carlo temperature scan with the model's ground state and spin waves (4 spins and 56 couplings per cell, supercells of some thousands of spins): 12 s on 16 vCPUs (Intel Xeon).", "Together these used 2.6 vCPU-hours."]}}